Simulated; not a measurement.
{"series": "Adsorbed atoms at the B step (close-packed, with a triangular microfacet) on Ag(111)", "what_changes": "the guest", "about": "These values are gathered from the members' own records, and the series may have further members that aren't given here. A pair of members is compared in the methods that have both. The methods disagree on it if two put it in opposite orders, each by more than any stated margin, and it's otherwise too close to tell if one is within that margin. Signs are counted likewise. A percentage is null where the mean size is within the margin. Agreement between methods doesn't show that they're right.", "quantities": [{"quantity": "the binding to the step, in eV", "methods_and_checks": ["Single points in VASP on PBEsol's structures, each stretched to the method's own bulk lattice, at 0 K and with no reconstruction. The method missed our check of whether guests gather at steps: r²SCAN+rVV10 matched 27 of 29 observations on our usual k-mesh, but so does always guessing steps. The cell's size is the largest numerical error that we found. In PBEsol tests of guests on Cu, Mo and Ru, terraces about 1.5 times as wide moved the binding by 0.01 to 0.12 eV, which is 5 to 40% of those over 0.1 eV."], "members": [{"member": "Cl", "r²SCAN+rVV10": 0.15, "PBEsol": 0.18, "RPBE": 0.21}, {"member": "S", "r²SCAN+rVV10": 0.26, "PBEsol": 0.23}]}]}